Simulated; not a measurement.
{"series": "Mn clusters on α-cristobalite SiO₂(101) with 4.9 single silanols per nm²", "what_changes": "the number of atoms", "about": "These values are gathered from the members' own records, and the series may have further members that aren't given here. A pair of members is compared in the methods that have both. The methods disagree on it if two put it in opposite orders, each by more than any stated margin, and it's otherwise too close to tell if one is within that margin. Signs are counted likewise. A percentage is null where the mean size is within the margin. Agreement between methods doesn't show that they're right.", "quantities": [{"quantity": "heaped less flat, for the whole cluster (positive if flat is lower), in eV", "methods_and_checks": ["Slab DFT in our DFT code, on the lowest flat and heaped clusters that a search with learned potentials and DFT found. Each semilocal method relaxed those, and any hybrid's or VASP's values are single points. A positive binding is a gain. One that breaks or much stretches a bond of the slab counts as reacted, and is used only where no other was found, or where most clusters react. A cluster is heaped if an atom sits on top of others, or stands over 1.2 Å above one and clearly further from the slab, so an upright one counts. Any other is called flat, and can be tilted, puckered or even three-dimensional. Either may be a saddle. This method missed our own marks against measurements. In r²SCAN+rVV10, dimers' binding on metals had a median error of 47% (0.09 eV; always guessing the measured median gives 34%), too strong in 6 of 14, with the right sign in 10 of 11 changes over 0.1 eV. Lone atoms' binding, nearly all on metals, had a median error of 26% (0.53 eV; always guessing the measured median gives 15%), too strong in 21 of 26, with the right sign in 48 of 62 changes over 0.1 eV. Whether the flat cluster of six is the lower gave the observed wetting in 50 of 59 pairs, and wrongly said 'wets' in 9 and 'does not wet' in 0, while guessing that metals alone are wetted gets 50. No nitride, silica or passivated face was among these. The search can miss a form's lowest cluster, and the slab, its mesh or a sheet's cell can be too small. A search of twice the effort from another seed, on 25 random pairs whose surface mostly stays intact, ended over 0.1 eV lower for 8 of 129 structures and as much higher for 1 (by at most 1.2 eV, or 11% of that one's binding against free atoms). It found 6 forms that the first hadn't, and missed 3. With a denser mesh (and a metal one layer thicker) or a wider sheet, the binding per atom of 12 clusters of four against free atoms moved by at most 0.09 eV (2%). Heaped less flat moved by at most 0.11 eV (10% of its mean size), but for one case whose new search missed the lowest heap, by 2.0 eV."], "members": [{"member": "2 atoms", "note": "Its own record lists doubts.", "r²SCAN+rVV10": 0.36, "PBEsol": 0.2, "rev-vdW-DF2": 0.2, "HSE06+D3(BJ)": 0.42}, {"member": "3 atoms", "note": "A reacted structure lies 2.0 eV lower in r²SCAN+rVV10. Its own record lists doubts.", "r²SCAN+rVV10": 0.18, "PBEsol": -0.37, "rev-vdW-DF2": 0.17}, {"member": "4 atoms", "note": "A reacted structure lies 1.9 eV lower in r²SCAN+rVV10. Its own record lists doubts.", "r²SCAN+rVV10": -0.85, "PBEsol": -0.45, "rev-vdW-DF2": -0.3, "HSE06+D3(BJ)": -0.89}, {"member": "5 atoms", "note": "Its flat form's atoms differ in height by 0.9 Å, so that form isn't a level layer. A reacted structure lies 1.8 eV lower in r²SCAN+rVV10. Its own record lists doubts.", "r²SCAN+rVV10": -1.23, "PBEsol": -1.24, "rev-vdW-DF2": -1.05}], "agreement": {"margin": 0.05, "all methods": {"on_each_member's_sign": {"agree": 3, "disagree": 1}, "on_each_pair's_order": {"agree": 5, "disagree": 0, "too_close_to_tell": 1}}, "PBEsol against r²SCAN+rVV10": {"on_each_member's_sign": {"agree": 3, "disagree": 1}, "on_each_pair's_order": {"agree": 6, "disagree": 0}, "mean_difference": -0.08, "mean_absolute_difference_as_percent_of_the_mean_size": 42.7, "mean_absolute_difference_in_changes_between_members_as_percent_of_their_mean_size": 51.7}, "rev-vdW-DF2 against r²SCAN+rVV10": {"on_each_member's_sign": {"agree": 4, "disagree": 0}, "on_each_pair's_order": {"agree": 5, "disagree": 0, "too_close_to_tell": 1}, "mean_difference": 0.14, "mean_absolute_difference_as_percent_of_the_mean_size": 34.4, "mean_absolute_difference_in_changes_between_members_as_percent_of_their_mean_size": 40.0}, "HSE06+D3(BJ) against r²SCAN+rVV10": {"on_each_member's_sign": {"agree": 2, "disagree": 0}, "on_each_pair's_order": {"agree": 1, "disagree": 0}, "mean_difference": 0.01, "mean_absolute_difference_as_percent_of_the_mean_size": 8.3, "mean_absolute_difference_in_changes_between_members_as_percent_of_their_mean_size": 8.3}}}, {"quantity": "binding of the last atom, against a lone adatom, in eV", "methods_and_checks": ["Slab DFT in our DFT code, on the lowest flat and heaped clusters that a search with learned potentials and DFT found. Each semilocal method relaxed those, and any hybrid's or VASP's values are single points. A positive binding is a gain. One that breaks or much stretches a bond of the slab counts as reacted, and is used only where no other was found, or where most clusters react. A cluster is heaped if an atom sits on top of others, or stands over 1.2 Å above one and clearly further from the slab, so an upright one counts. Any other is called flat, and can be tilted, puckered or even three-dimensional. Either may be a saddle. This method missed our own marks against measurements. In r²SCAN+rVV10, dimers' binding on metals had a median error of 47% (0.09 eV; always guessing the measured median gives 34%), too strong in 6 of 14, with the right sign in 10 of 11 changes over 0.1 eV. Lone atoms' binding, nearly all on metals, had a median error of 26% (0.53 eV; always guessing the measured median gives 15%), too strong in 21 of 26, with the right sign in 48 of 62 changes over 0.1 eV. Whether the flat cluster of six is the lower gave the observed wetting in 50 of 59 pairs, and wrongly said 'wets' in 9 and 'does not wet' in 0, while guessing that metals alone are wetted gets 50. No nitride, silica or passivated face was among these. The search can miss a form's lowest cluster, and the slab, its mesh or a sheet's cell can be too small. A search of twice the effort from another seed, on 25 random pairs whose surface mostly stays intact, ended over 0.1 eV lower for 8 of 129 structures and as much higher for 1 (by at most 1.2 eV, or 11% of that one's binding against free atoms). It found 6 forms that the first hadn't, and missed 3. With a denser mesh (and a metal one layer thicker) or a wider sheet, the binding per atom of 12 clusters of four against free atoms moved by at most 0.09 eV (2%). Heaped less flat moved by at most 0.11 eV (10% of its mean size), but for one case whose new search missed the lowest heap, by 2.0 eV."], "members": [{"member": "2 atoms", "note": "Its own record lists doubts.", "r²SCAN+rVV10": 0.55, "PBEsol": 0.68, "rev-vdW-DF2": 0.53, "HSE06+D3(BJ)": -0.12}, {"member": "3 atoms", "note": "A reacted structure lies 2.0 eV lower in r²SCAN+rVV10. Its own record lists doubts.", "r²SCAN+rVV10": 1.16, "PBEsol": 1.61, "rev-vdW-DF2": 1.07}, {"member": "4 atoms", "note": "A reacted structure lies 1.9 eV lower in r²SCAN+rVV10. Its own record lists doubts.", "r²SCAN+rVV10": 1.76, "PBEsol": 2.2, "rev-vdW-DF2": 2.02}, {"member": "5 atoms", "note": "Its flat form's atoms differ in height by 0.9 Å, so that form isn't a level layer. A reacted structure lies 1.8 eV lower in r²SCAN+rVV10. Its own record lists doubts.", "r²SCAN+rVV10": 1.6, "PBEsol": 2.22, "rev-vdW-DF2": 1.89}, {"member": "6 atoms", "note": "Its flat form's atoms differ in height by 1.1 Å, so that form isn't a level layer. A reacted structure lies 1.7 eV lower in r²SCAN+rVV10. Its own record lists doubts.", "r²SCAN+rVV10": 1.43, "PBEsol": 2.59, "rev-vdW-DF2": 2.13}], "agreement": {"margin": 0.05, "all methods": {"on_each_member's_sign": {"agree": 4, "disagree": 1}, "on_each_pair's_order": {"agree": 7, "disagree": 2, "too_close_to_tell": 1}}, "PBEsol against r²SCAN+rVV10": {"on_each_member's_sign": {"agree": 5, "disagree": 0}, "on_each_pair's_order": {"agree": 7, "disagree": 2, "too_close_to_tell": 1}, "mean_difference": 0.56, "mean_absolute_difference_as_percent_of_the_mean_size": 43.1, "mean_absolute_difference_in_changes_between_members_as_percent_of_their_mean_size": 78.3}, "rev-vdW-DF2 against r²SCAN+rVV10": {"on_each_member's_sign": {"agree": 5, "disagree": 0}, "on_each_pair's_order": {"agree": 8, "disagree": 2}, "mean_difference": 0.228, "mean_absolute_difference_as_percent_of_the_mean_size": 20.9, "mean_absolute_difference_in_changes_between_members_as_percent_of_their_mean_size": 66.1}}}]}